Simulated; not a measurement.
{"formula": "Fr4US5", "space_group": "I4", "property": "Bader charges", "method": {"name": "r²SCAN+rVV10, with Bader's analysis of the density", "program": "our DFT code", "known_error": "In our tests on over 100 crystals, our DFT code's and VASP's mean charges of an element differed by 0.01 e in the median, and by about 0.3 e at most, in perchlorates, where our DFT code's match a calculation with all the electrons."}, "notes": ["A Bader charge is not an oxidation state: in a salt it's usually smaller, and in an alloy it also counts how the atoms share the space.", "Our own script averages the atoms' charges, and gives any maximum of the density on a bond between two like atoms of a non-metal or metalloid to those atoms.", "The values leave out spin–orbit coupling.", "The remaining notes are on the crystal's structure and ground state.", "Nearly all the compounds of Fr from which the hull is built are copies of like elements' compounds, so a missing competing phase is likelier than usual.", "The gap in r²SCAN+rVV10 is typically 20 to 30% too narrow, by our tests.", "With spin–orbit coupling a gap in r²SCAN+rVV10 is usually too narrow, so it needn't be nearer the real one than the gap without."], "structure": {"cell": {"a": 10.467, "c": 6.8}, "sites": [["Fr", "8c", 0.0764, 0.3131, 0], ["U", "2a", 0, 0, 0.469], ["S", "2a", 0, 0, 0.1018], ["S", "8c", 0.0887, 0.2217, 0.5033]], "relaxed_in": "r²SCAN+rVV10", "starting_structure": "a guess, made by putting other elements into another crystal's structure, with its cell estimated from like compounds, by learned potentials and a fit to DFT's volumes"}, "values": {"mean_charges_e": {"Fr": 0.81, "U": 2.16, "S": -1.08}, "mean_basin_volumes_Å3": {"Fr": 43.1, "U": 20.1, "S": 36.0}}, "ground_state": {"method": "r²SCAN+rVV10", "program": "our DFT code", "energy_above_hull_meV_per_atom": 0, "magnetic_order": "none"}, "run_times": {"this_property": ["Our DFT code, r²SCAN+rVV10 single point with Bader charges (10 atoms, 108 k-points): 2.5 min on 4 vCPUs (Intel Xeon)."]}}